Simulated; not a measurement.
{"formula": "Th2Al2Se", "space_group": "R-3m", "property": "orbital make-up of the electronic states", "method": {"name": "r²SCAN+rVV10, with Löwdin's projections of the states", "program": "our DFT code", "known_error": "In our tests on 61 crystals, our DFT code and VASP agreed within 0.05 eV on a centre and 1 point on a share nine times in ten, but another choice of orbitals often changes a share by 10 to 60% of itself, and typically moves a centre by 0.1 eV, or by 0.3 for an early metal's d and 0.7 for a metal's p."}, "notes": ["Our DFT code projects the states on free atoms' orbitals, made orthogonal by Löwdin's method, and our own script averages over energy, so counts and shares are approximate.", "A shell's centre is the mean energy of the middle 80% of its filled states, over all its element's atoms, and its marks are the means around their 10% and 90% points. Its count includes its share of the bonds, so a formally empty shell has one too.", "Energies are from the Fermi level, and states are counted down to −12 eV, or −17 for Th 6d, Al 3p and Se 4p. A shell may have gaps between its marks, so its centre is a mean and needn't be a level. Weight in a distant band can pull a mark far out, and the centre too.", "Densities of states are of both spins, and are converged to about 5%, except beside narrow peaks and in dips. Those at the Fermi level are averaged over about 0.1 eV, so beside a steep edge they take in its tail.", "The rest of the states lies in shells that aren't named, such as most elements' outer s, or in no orbital, as between the atoms. Most metals' empty p shells aren't projected on, so their neighbours' counts and shares take in part of that weight.", "The d shell of Th is wide enough to take in part of the neighbours' states, so its weight in the filled states and at the Fermi level can be too high.", "The f shell of Th is empty in the free atom, so its count is mixed in from other states, and its weight in the filled states and at the Fermi level depends much on the projection.", "These states are calculated without spin–orbit coupling, which would split Se 4p, Th 5f and Th 6d."], "structure": {"cell": {"a": 4.278, "c": 23.446}, "sites": [["Th", "6c", 0, 0, 0.4117], ["Al", "6c", 0, 0, 0.1695], ["Se", "3a", 0, 0, 0]], "relaxed_in": "r²SCAN+rVV10", "starting_structure": "a guess, made by putting other elements into another crystal's structure, and relaxing or resizing it with learned potentials"}, "values": {"filled_shells": {"Th 6d": {"electrons_per_atom": 2.9, "centre_eV": -2.62, "lower_mark_eV": -6.7, "upper_mark_eV": -0.5}, "Th 5f": {"electrons_per_atom": 0.4, "centre_eV": -1.78, "lower_mark_eV": -4.8, "upper_mark_eV": -0.2}, "Al 3p": {"electrons_per_atom": 2.2, "centre_eV": -2.72, "lower_mark_eV": -6.2, "upper_mark_eV": -1.1}, "Se 4p": {"electrons_per_atom": 4.3, "centre_eV": -4.74, "lower_mark_eV": -5.4, "upper_mark_eV": -3.5}}, "states_at_the_fermi_level_per_eV_per_atom": 0.4, "mean_states_per_eV_per_atom_in_ranges_from_the_fermi_level": {"−1.5 to 0 eV": 0.55, "−0.3 to 0 eV": 0.41, "0 to 0.3 eV": 0.47, "0 to 1.5 eV": 1.17}, "shares_at_the_fermi_level_percent": {"Th 6d": 53, "Th 5f": 26, "Al 3p": 13, "Se 4p": 3, "the rest": 6}, "states_at_the_fermi_level_per_eV_per_atom_of_its_element": {"Th 6d": 0.53, "Th 5f": 0.26, "Al 3p": 0.12, "Se 4p": 0.055}}, "ground_state": {"method": "r²SCAN+rVV10", "program": "our DFT code", "energy_above_hull_meV_per_atom": 0, "magnetic_order": "none"}, "notes_on_the_results": {"notes": ["Within 1.5 eV of the Fermi level the density of states, per eV and atom and averaged over about 0.1 eV, is highest (2.39) at +1.45 eV. Within 1.5 eV of the Fermi level it is lowest (0.34) at −1.05 eV."]}, "run_times": {"this_property": ["Our DFT code, r²SCAN+rVV10 single point with density of states (5 atoms, 10×10×10 k-mesh, 18×18×18 k-mesh for the density of states): 26 s on 16 vCPUs (Intel Xeon)."]}}